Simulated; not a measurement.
{"formula": "LaYMg2Ni8", "space_group": "R3m", "property": "magnetic ground state among collinear orders", "method": {"name": "r²SCAN", "program": "dft", "known_error": "On metals of V to Ni other than oxides and halides in our tests, it told rightly whether a magnet has a net moment or is an antiferromagnet in 82 of 96, made strong magnets' net moments 14% too large on average, and gave moments to 13 of 22 that have no magnetic order. Its competing phases and elements may have used any of our builds. Put on one zero, their energies agreed within 0.13 meV per atom in nine of ten, but about one magnetic run in fifty ended in another state."}, "notes": ["The moments are spins alone, and a site's is that within a sphere whose radius is about 0.4 of its atom's shortest bond.", "A label such as Ni1 counts that element's sites, in the structure's order.", "Moments that are too large can reverse the polarisation's sign, as they do in iron.", "In our tests r²SCAN made most magnetic metals' net moments too large, a few by over half. A weak moment can be several times too large, and even a large one may not be real."], "caution": "Some of these results are doubtful; see the notes after them.", "values": {"magnetic_order": "ferromagnetic", "kind_of_order_is_decided_in_this_method": false, "net_moment_μB_per_formula_unit": 1.16, "magnetisation_T": 0.079, "site_moments_μB": {"La": -0.04, "Y": -0.04, "Ni1": 0.17, "Ni2": 0.23, "Ni3": 0.21, "Ni4": 0.19}, "spin_polarisation_at_fermi_level_percent": -45, "list_of_orders": [{"order": "parallel spins", "energy_meV_per_magnetic_atom": 0}, {"order": "no moments", "energy_meV_per_magnetic_atom": 5.6}]}, "structure": {"cell": {"a": 4.954, "c": 24.318}, "sites": [["La", "3a", 0, 0, 0], ["Y", "3a", 0, 0, 0.4992], ["Mg", "3a", 0, 0, 0.1266], ["Mg", "3a", 0, 0, 0.622], ["Ni", "3a", 0, 0, 0.311], ["Ni", "3a", 0, 0, 0.8116], ["Ni", "9b", 0.168, 0.832, 0.3973], ["Ni", "9b", 0.1698, 0.8302, 0.8943]], "relaxed_in": "r²SCAN", "starting_structure": "a guess, made by putting other elements into another crystal's structure, and relaxing or resizing it with learned potentials"}, "ground_state": {"method": "r²SCAN", "program": "dft", "energy_above_hull_meV_per_atom": 0}, "notes_on_the_results": {"notes": ["By their coarse meshes of k-points, the list's energies can be several meV off.", "The polarisation is averaged over about 0.1 eV, and is negative since it favours the minority spin.", "The magnetic order is undecided, since the lowest states are too close to rank with confidence. One of them has no moments, and the values are for another. DFT often gives a metal weak moments that the real one lacks, so this one's may not be real.", "This is the lowest state found from seven collinear starts. The list's distances and energies, per Ni, are from rougher runs with fewer k-points, on the structure relaxed from parallel spins. With the full k-points, and relaxed only where that promised a gain, the best other state lies 1.5 meV per Ni higher."]}}